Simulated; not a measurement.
{"material": "Pnma GdGaO₃(100) on F-43m ZnTe(110)", "family": "junctions of semiconductors and insulators", "design": {"substrate": "ZnTe", "film": "GdGaO3", "fit": 1}, "method": "One abrupt interface between two stoichiometric slabs in vacuum, at 0 K, with the film strained to the substrate. Indices are on the axes of each space group's standard setting. Each crystal was relaxed beforehand in r²SCAN+rVV10 in VASP. The learned potential PET-MAD ranked its faces and endings, and with D3 chose the arrangement, and but for magnetic metals and some other magnets set the film's thinning and inner displacements and each slab's far face, which DFT holds as they are. r²SCAN+rVV10 in our DFT code (PAW, 480 eV, dipole correction) relaxed up to 6 Å on each side of the interface, and the same atoms of each slab alone, for up to three pairs of endings. The values are those of the pair with the highest work of separation less the cost of its two cuts, which is the potential's less what the bare slabs gain in DFT. Band edges are those of the unstrained bulk crystals in HSE06, plus any spin–orbit shift from r²SCAN in VASP, lined up by the atoms' potentials in each slab's middle, and followed to the interface along any field there.", "check_against_measurements": {"summary": "The valence offsets were compared with published measurements on 103 pairs, whatever face was measured, and the conduction offsets on 40, many of them derived from measured gaps. They were 0.91 and 0.93 eV off (root mean square). Half of the valence offsets were within 0.38 eV, but 19 missed by over 1 eV, and the worst by 3.9 eV. Sorted afterwards, those with a face that is said to be made neutral by a partly filled plane, or with a warning of a field, did no better than predicting no change, and those with a gap of over 6 eV were about 1.2 eV off. The work and the dipole are unchecked. About a fifth of the library was added after this comparison: most of its magnets, ordered alloys and semimetals, every crystal of over 24 atoms, and those with Pr, Nd or a noble gas.", "properties": {"valence offset": {"bar": "missed, with a mean error in a change of 0.92 eV, against a bar of 0.35 and 1.76 for predicting no change", "least_change_taken_as_resolved": "0.95 eV"}, "conduction offset": {"bar": "missed, with a mean error in a change of 0.70 eV, against a bar of 0.35 and 1.42 for predicting no change", "least_change_taken_as_resolved": "0.95 eV"}}}, "known_limit": "Where our DFT code holds a lanthanide's 4f shell in the core, it uses pslibrary's PAW files with an added f projector. That projector was set by agreement with VASP, so a repeat in VASP isn't wholly independent. Our DFT code often warns that a k-mesh, which is shifted off Γ, lacks the crystal's symmetry. For 107 bulk crystals with that warning, the HSE06 gaps were within 0.1 eV of VASP's. Its effect on the slabs is untested.", "warnings": ["The 4f electrons of Gd are held in the core, as for a trivalent atom, by pslibrary's PAW files with an added f projector that was set by agreement with VASP.", "Nothing tests how far the two crystals would react in time, or whether this interface could be grown. Other faces, endings or oxygen contents can give very different values."], "substrate": {"formula": "ZnTe", "space_group": "F-43m", "lattice_lengths_A": [6.085, 6.085, 6.085], "face": "(110)", "cells_in_the_ending": 1, "outer_planes_before_relaxing": "ZnTe, ZnTe at 2.2 Å", "on_the_relaxed_bare_face": "each element's outermost atom lies at a depth of 0.0 Å for Te and 0.7 Å for Zn", "hse06_gap_eV": 2.03, "r2scan_rvv10_gap_without_spin_orbit_coupling_eV": 1.83, "spin_orbit_coupling_included": true, "bare_ionisation_energy_eV": 5.37, "bare_electron_affinity_eV": 3.34}, "film": {"formula": "GdGaO3", "space_group": "Pnma", "lattice_lengths_A": [5.528, 7.578, 5.285], "face": "(100)", "cells_in_the_ending": 1, "outer_planes_before_relaxing": "O₂, GdO at 0.8 Å, Ga₂O at 1.2 Å, Gd at 1.5 Å", "on_the_relaxed_bare_face": "each element's outermost atom lies at a depth of 0.0 Å for O, 0.6 Å for Gd and 1.0 Å for Ga", "note": "The lattice lengths are the unstrained crystal's, and the bare levels the strained film's.", "hse06_gap_eV": 5.82, "r2scan_rvv10_gap_without_spin_orbit_coupling_eV": 4.77, "spin_orbit_coupling_included": true, "bare_ionisation_energy_eV": 7.78, "bare_electron_affinity_eV": 1.96}, "fit": "2 cells of GdGaO₃(100) on 3 of ZnTe(110), with [010] along [1-1-2], in 78.6 Å² and 194 atoms; the film is strained by −0.3% and −1.7% in the plane and +1.2% along its normal", "values": {"valence_offset_eV": -3.1, "conduction_offset_eV": 0.69, "work_of_separation_J_per_m2": 0.49, "shortest_distance_across_A": 2.0, "interface_dipole_eV": -0.69, "alignment": "straddling (type I), with the lower conduction edge in ZnTe and the higher valence edge in ZnTe"}, "standard_errors": {}, "definitions": {"valence_offset_eV": "The film's valence edge less the substrate's.", "conduction_offset_eV": "The film's conduction edge less the substrate's.", "work_of_separation_J_per_m2": "The energy to part the interface into two relaxed slabs, with the film still strained.", "shortest_distance_across_A": "The shortest distance between an atom of the substrate and one of the film.", "interface_dipole_eV": "How far joining raises the film's levels against the substrate's, from where a common vacuum level puts them."}, "search": ["the learned potential PET-MAD, with D3's dispersion, relaxed 32 placings, and has a work of separation of 0.52 J/m² for this one", "ZnTe ends, before relaxing and in one cell of its face, in ZnTe, ZnTe at 2.2 Å", "GdGaO₃ ends, before relaxing and in one cell of its face, in O₂, GdO at 0.8 Å, Ga₂O at 1.2 Å, Gd at 1.5 Å", "the potential has no spin, and was given Y in place of Gd"], "other_endings": [], "bonding": "shortest distance across 2.00 Å (O–Zn, the film's atom first); contacts within 1.17 times their covalent radii and 0.7 Å of both atoms' shortest: O–Zn 2.5 per nm² at 2.00–2.03 Å, Gd–Te 2.5 per nm² at 3.09–3.43 Å", "structure": {"cell_A": [[4.303, 6.085, 0.0], [-8.606, 6.085, 0.0], [0.0, 0.0, 51.2]], "symbols": "Zn Te Zn Te Zn Te Zn Te Zn Te Zn Te Zn Te Zn Te Zn Te Zn Te Zn Te Zn Te Zn Te Zn Te Zn Te Zn Te Zn Te Zn Te Zn Te Zn Te Zn Te Zn Te Zn Te Zn Te Zn Te Zn Te Zn Te O O Gd O Ga Ga O Gd O O O O Gd O Ga Ga O Gd O O O O Gd O Ga Ga O Gd O O O O Gd O Ga Ga O Gd O O O O Gd O Ga Ga O Gd O O O O Gd O Ga Ga O Gd O O O O Gd O Ga Ga O Gd O O O O Gd O Ga Ga O Gd O O O O Gd O Ga Ga O Gd O O O O Gd O Ga Ga O Gd O O O O Gd O Ga Ga O Gd O O O O Gd O Ga Ga O Gd O O O O Gd O Ga Ga O Gd O O O O Gd O Ga Ga O Gd O O", "substrate_atoms": 54, "positions_from_the_learned_potential_A": [[-4.31, 5.62, 7.29], [-2.15, 10.49, 6.56], [-2.15, 9.14, 8.82], [-4.31, 7.61, 8.93], [-4.3, 12.16, 11.07], [-2.15, 10.63, 11.03], [-2.15, 9.13, 13.2], [-4.3, 7.61, 13.2], [-4.3, 6.09, 15.35], [-2.15, 10.65, 15.35], [-2.15, 9.13, 17.5], [-4.3, 7.61, 17.5], [-4.33, 6.12, 19.72], [-2.18, 10.66, 19.65], [-2.36, 9.23, 21.87], [-4.31, 7.46, 22.02], [-4.13, 5.61, 24.19], [-2.37, 10.65, 24.09], [-4.31, 11.7, 7.29], [2.15, 4.4, 6.56], [2.15, 3.06, 8.82], [-0.0, 1.53, 8.93], [0.0, 6.07, 11.07], [2.15, 4.55, 11.03], [-6.45, 9.13, 13.2], [-0.0, 1.52, 13.2], [0.0, 0.0, 15.35], [2.15, 4.56, 15.35], [2.15, 3.04, 17.5], [-0.0, 1.52, 17.5], [4.29, 6.08, 19.66], [2.14, 4.54, 19.63], [-6.41, 8.99, 21.72], [0.02, 1.48, 21.82], [-0.13, 0.12, 24.1], [2.1, 4.7, 23.61], [-0.01, 5.62, 7.29], [-2.15, 4.4, 6.56], [-2.15, 3.06, 8.82], [-0.0, 7.61, 8.93], [-4.3, 6.07, 11.07], [-2.15, 4.55, 11.03], [-2.15, 3.04, 13.2], [0.0, 7.61, 13.2], [-0.0, 6.09, 15.35], [-2.15, 4.56, 15.35], [-2.15, 3.04, 17.5], [-0.0, 7.61, 17.5], [0.0, 6.1, 19.64], [-2.16, 4.61, 19.59], [-2.06, 3.02, 21.65], [-0.08, 7.85, 21.63], [-0.11, 5.81, 23.1], [-1.93, 4.29, 23.9], [1.79, 7.09, 44.64], [-0.19, 4.3, 44.64], [-0.74, 2.22, 44.03], [-5.38, 10.06, 44.06], [-5.83, 8.25, 43.67], [-3.83, 11.09, 43.67], [-2.53, 3.48, 43.7], [1.5, 5.2, 43.52], [3.69, 6.4, 42.68], [1.1, 2.73, 42.68], [1.04, 7.33, 41.99], [-0.67, 4.91, 41.98], [-7.2, 6.78, 41.38], [1.99, 4.85, 41.21], [0.47, 3.67, 41.0], [2.6, 6.68, 41.0], [-1.07, 2.45, 40.87], [-0.56, 6.65, 40.57], [4.12, 6.12, 39.87], [1.51, 2.41, 39.87], [1.52, 6.99, 39.31], [-0.16, 4.57, 39.31], [-0.56, 2.09, 38.58], [-5.41, 10.07, 38.38], [-6.02, 8.23, 38.2], [-3.87, 11.27, 38.2], [-2.33, 3.35, 38.02], [1.43, 5.24, 37.82], [3.65, 6.43, 37.09], [1.04, 2.76, 37.09], [1.04, 7.32, 36.51], [-0.65, 4.91, 36.51], [-7.17, 6.76, 35.78], [1.98, 4.87, 35.58], [0.44, 3.67, 35.4], [2.59, 6.71, 35.4], [-1.1, 2.46, 35.23], [-0.56, 6.65, 35.03], [4.14, 6.1, 34.3], [1.52, 2.42, 34.3], [1.52, 6.99, 33.72], [-0.16, 4.57, 33.72], [-0.56, 2.09, 32.99], [-5.41, 10.07, 32.79], [-6.02, 8.23, 32.61], [-3.87, 11.27, 32.61], [-2.33, 3.35, 32.43], [1.43, 5.24, 32.23], [3.65, 6.43, 31.5], [1.04, 2.76, 31.5], [1.05, 7.3, 30.9], [-0.65, 4.92, 30.9], [-7.16, 6.76, 30.25], [1.96, 4.89, 29.96], [0.43, 3.67, 29.8], [2.59, 6.73, 29.81], [-1.1, 2.47, 29.59], [-0.55, 6.62, 29.4], [4.14, 6.11, 28.77], [1.6, 2.43, 28.87], [1.51, 6.96, 27.99], [-0.18, 4.59, 28.08], [-0.6, 2.17, 27.34], [-5.19, 10.01, 27.11], [-6.14, 8.17, 27.2], [-3.85, 11.45, 27.12], [-2.35, 3.4, 26.9], [1.59, 5.04, 26.63], [3.6, 6.41, 26.0], [1.11, 2.91, 26.23], [-2.52, 10.13, 44.64], [-4.49, 7.34, 44.64], [-5.04, 5.26, 44.03], [-1.08, 7.02, 44.06], [-1.53, 5.21, 43.67], [0.48, 8.05, 43.67], [-6.83, 6.52, 43.7], [-2.8, 8.24, 43.52], [-0.61, 9.44, 42.68], [-3.21, 5.77, 42.68], [-3.26, 10.38, 41.99], [-4.97, 7.96, 41.98], [-2.9, 3.74, 41.38], [-2.31, 7.9, 41.21], [-3.83, 6.71, 41.0], [-1.71, 9.72, 41.0], [-5.38, 5.5, 40.87], [-4.87, 9.7, 40.57], [-0.18, 9.16, 39.87], [-2.8, 5.45, 39.87], [-2.78, 10.03, 39.31], [-4.46, 7.62, 39.31], [-4.86, 5.13, 38.58], [-1.1, 7.03, 38.38], [-1.71, 5.19, 38.2], [0.44, 8.23, 38.2], [-6.63, 6.39, 38.02], [-2.87, 8.29, 37.82], [-0.65, 9.47, 37.09], [-3.26, 5.8, 37.09], [-3.26, 10.37, 36.51], [-4.95, 7.95, 36.51], [-2.87, 3.72, 35.78], [-2.32, 7.91, 35.58], [-3.86, 6.71, 35.4], [-1.71, 9.75, 35.4], [-5.4, 5.5, 35.23], [-4.86, 9.7, 35.03], [-0.16, 9.14, 34.3], [-2.78, 5.46, 34.3], [-2.78, 10.03, 33.72], [-4.46, 7.62, 33.72], [-4.86, 5.13, 32.99], [-1.1, 7.03, 32.79], [-1.71, 5.19, 32.61], [0.44, 8.23, 32.61], [-6.63, 6.39, 32.43], [-2.87, 8.29, 32.23], [-0.65, 9.47, 31.5], [-3.26, 5.8, 31.5], [-3.25, 10.35, 30.92], [-4.94, 7.97, 30.93], [-2.85, 3.72, 30.24], [-2.34, 7.9, 29.98], [-3.89, 6.72, 29.81], [-1.71, 9.75, 29.84], [-5.4, 5.51, 29.62], [-4.84, 9.7, 29.42], [-0.16, 9.06, 28.87], [-2.81, 5.45, 28.76], [-2.75, 10.04, 28.09], [-4.47, 7.7, 28.11], [-4.92, 5.1, 27.4], [-1.05, 6.89, 27.09], [-1.92, 5.2, 27.07], [0.45, 8.35, 27.19], [-6.58, 6.37, 26.86], [-2.71, 8.3, 26.62], [-0.75, 9.31, 26.2], [-3.44, 6.14, 26.03]], "relaxed_positions_A": [[-4.31, 5.62, 7.29], [-2.15, 10.49, 6.56], [-2.15, 9.14, 8.82], [-4.31, 7.61, 8.93], [-4.3, 12.16, 11.07], [-2.15, 10.63, 11.03], [-2.15, 9.13, 13.2], [-4.3, 7.61, 13.2], [-4.3, 6.09, 15.35], [-2.15, 10.65, 15.35], [-2.15, 9.13, 17.5], [-4.3, 7.61, 17.5], [-4.33, 6.13, 19.73], [-2.18, 10.66, 19.65], [-2.36, 9.24, 21.87], [-4.3, 7.46, 22.05], [-4.13, 5.61, 24.2], [-2.36, 10.67, 24.09], [-4.31, 11.7, 7.29], [2.15, 4.4, 6.56], [2.15, 3.06, 8.82], [-0.0, 1.53, 8.93], [0.0, 6.07, 11.07], [2.15, 4.55, 11.03], [-6.45, 9.13, 13.2], [0.0, 1.52, 13.2], [0.0, 0.0, 15.35], [2.15, 4.56, 15.35], [2.15, 3.04, 17.5], [0.0, 1.52, 17.5], [4.29, 6.07, 19.64], [2.15, 4.54, 19.63], [-6.41, 8.98, 21.7], [0.03, 1.47, 21.81], [-0.15, 0.12, 24.1], [2.09, 4.69, 23.6], [-0.01, 5.62, 7.29], [-2.15, 4.4, 6.56], [-2.15, 3.06, 8.82], [-0.0, 7.61, 8.93], [-4.3, 6.07, 11.07], [-2.15, 4.55, 11.03], [-2.15, 3.04, 13.2], [0.0, 7.61, 13.2], [0.0, 6.09, 15.35], [-2.15, 4.56, 15.35], [-2.15, 3.04, 17.5], [0.0, 7.61, 17.5], [0.0, 6.11, 19.63], [-2.16, 4.61, 19.6], [-2.05, 3.0, 21.64], [-0.09, 7.85, 21.65], [-0.13, 5.79, 23.08], [-1.94, 4.24, 23.92], [1.81, 7.08, 44.69], [-0.16, 4.29, 44.68], [-0.71, 2.21, 44.07], [-5.36, 10.06, 44.1], [-5.8, 8.25, 43.71], [-3.8, 11.08, 43.72], [-2.5, 3.47, 43.74], [1.52, 5.19, 43.56], [3.72, 6.39, 42.73], [1.12, 2.72, 42.73], [1.07, 7.33, 42.03], [-0.64, 4.91, 42.03], [-7.18, 6.78, 41.43], [2.01, 4.85, 41.26], [0.5, 3.66, 41.05], [2.62, 6.67, 41.05], [-1.05, 2.45, 40.91], [-0.54, 6.65, 40.62], [4.15, 6.11, 39.91], [1.53, 2.4, 39.91], [1.55, 6.98, 39.36], [-0.14, 4.57, 39.36], [-0.54, 2.08, 38.63], [-5.38, 10.06, 38.43], [-5.99, 8.22, 38.25], [-3.84, 11.27, 38.25], [-2.3, 3.34, 38.07], [1.46, 5.24, 37.87], [3.68, 6.42, 37.14], [1.06, 2.75, 37.14], [1.06, 7.32, 36.56], [-0.62, 4.9, 36.56], [-7.15, 6.76, 35.83], [2.0, 4.86, 35.63], [0.46, 3.66, 35.45], [2.61, 6.7, 35.45], [-1.08, 2.46, 35.27], [-0.53, 6.65, 35.07], [4.16, 6.09, 34.34], [1.55, 2.42, 34.34], [1.55, 6.98, 33.76], [-0.14, 4.57, 33.76], [-0.54, 2.08, 33.03], [-5.38, 10.06, 32.83], [-5.99, 8.22, 32.66], [-3.84, 11.27, 32.66], [-2.3, 3.34, 32.48], [1.46, 5.24, 32.27], [3.68, 6.42, 31.55], [1.06, 2.75, 31.54], [1.08, 7.31, 30.95], [-0.63, 4.9, 30.96], [-7.15, 6.76, 30.27], [1.95, 4.91, 29.97], [0.44, 3.67, 29.84], [2.6, 6.73, 29.85], [-1.06, 2.45, 29.65], [-0.55, 6.62, 29.42], [4.12, 6.09, 28.78], [1.61, 2.46, 28.88], [1.51, 6.99, 28.04], [-0.18, 4.59, 28.11], [-0.59, 2.17, 27.36], [-5.14, 9.97, 27.08], [-6.12, 8.18, 27.21], [-3.84, 11.44, 27.13], [-2.38, 3.42, 26.98], [1.61, 5.05, 26.63], [3.6, 6.39, 26.01], [1.14, 2.91, 26.23], [-2.49, 10.13, 44.69], [-4.47, 7.33, 44.68], [-5.01, 5.25, 44.07], [-1.06, 7.02, 44.1], [-1.5, 5.21, 43.71], [0.5, 8.04, 43.72], [-6.81, 6.52, 43.74], [-2.78, 8.24, 43.56], [-0.59, 9.44, 42.73], [-3.18, 5.76, 42.73], [-3.24, 10.37, 42.03], [-4.95, 7.95, 42.03], [-2.87, 3.73, 41.43], [-2.29, 7.89, 41.26], [-3.81, 6.71, 41.05], [-1.68, 9.72, 41.05], [-5.35, 5.49, 40.91], [-4.84, 9.69, 40.62], [-0.15, 9.15, 39.91], [-2.77, 5.44, 39.91], [-2.75, 10.02, 39.36], [-4.44, 7.61, 39.36], [-4.84, 5.13, 38.63], [-1.08, 7.02, 38.43], [-1.69, 5.18, 38.25], [0.46, 8.22, 38.25], [-6.6, 6.38, 38.07], [-2.84, 8.28, 37.87], [-0.63, 9.47, 37.14], [-3.24, 5.79, 37.14], [-3.24, 10.36, 36.56], [-4.93, 7.94, 36.56], [-2.84, 3.71, 35.83], [-2.3, 7.91, 35.63], [-3.84, 6.7, 35.45], [-1.69, 9.74, 35.45], [-5.38, 5.5, 35.27], [-4.84, 9.69, 35.07], [-0.14, 9.13, 34.34], [-2.75, 5.46, 34.34], [-2.75, 10.02, 33.76], [-4.44, 7.61, 33.76], [-4.84, 5.13, 33.03], [-1.08, 7.02, 32.83], [-1.69, 5.18, 32.66], [0.46, 8.22, 32.66], [-6.6, 6.38, 32.48], [-2.84, 8.28, 32.27], [-0.63, 9.47, 31.55], [-3.24, 5.79, 31.54], [-3.22, 10.36, 30.97], [-4.93, 7.95, 30.97], [-2.84, 3.72, 30.26], [-2.35, 7.92, 30.01], [-3.87, 6.73, 29.84], [-1.7, 9.75, 29.87], [-5.36, 5.49, 29.68], [-4.82, 9.7, 29.45], [-0.17, 9.05, 28.88], [-2.78, 5.49, 28.78], [-2.74, 10.05, 28.13], [-4.47, 7.68, 28.15], [-4.89, 5.1, 27.42], [-1.02, 6.89, 27.08], [-1.9, 5.22, 27.08], [0.44, 8.34, 27.2], [-6.6, 6.39, 26.92], [-2.73, 8.33, 26.57], [-0.74, 9.3, 26.2], [-3.41, 6.15, 26.03]], "largest_force_eV_per_A": 0.005}, "run_times": ["structure search with the learned potential PET-MAD and D3 (194 atoms): 290 s on 16 vCPUs (Intel Xeon).", "r²SCAN+rVV10 potentials and edges of a bulk crystal in our DFT code (2 atoms): 4 s on 16 vCPUs (AMD EPYC).", "HSE06 band edges of a bulk crystal in our DFT code (2 atoms): 26 s on 16 vCPUs (Intel Xeon).", "r²SCAN+rVV10 potentials and edges of a bulk crystal in our DFT code (20 atoms): 6 s on 16 vCPUs (AMD EPYC).", "HSE06 band edges of a bulk crystal in our DFT code (20 atoms): 21 s on 60 vCPUs (AMD EPYC).", "r²SCAN+rVV10 relaxation of a slab in our DFT code, 3 runs (140 to 194 atoms): 749 to 7,631 s each on 16 vCPUs (Intel Xeon).", "r²SCAN+rVV10 single point of a slab in our DFT code, 2 runs (140 to 194 atoms): 393 to 2,160 s each on 16 vCPUs (Intel Xeon).", "r²SCAN+rVV10 relaxation of a slab in our DFT code (54 atoms): 57 s on 16 vCPUs (Intel Xeon).", "r²SCAN+rVV10 single point of a slab in our DFT code (54 atoms): 76 s on 16 vCPUs (Intel Xeon)."]}